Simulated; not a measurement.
{"material": "P6₃/mmc AuSn(0001) on Fm-3m K₂SiF₆(111)", "family": "metals on semiconductors and insulators", "design": {"substrate": "K2SiF6", "film": "AuSn", "fit": 1}, "method": "One abrupt interface between two stoichiometric slabs in vacuum, at 0 K, with the film strained to the substrate. Indices are on the axes of each space group's standard setting. Each crystal was relaxed beforehand in r²SCAN+rVV10 in VASP. The learned potential PET-MAD ranked its faces and endings, and with D3 chose the arrangement, and but for magnetic metals and some other magnets set the film's thinning and inner displacements and each slab's far face, which DFT holds as they are. r²SCAN+rVV10 in our DFT code (PAW, 480 eV, dipole correction) relaxed up to 6 Å on each side of the interface, and the same atoms of each slab alone, for up to three pairs of endings. The values are those of the pair with the highest work of separation less the cost of its two cuts, which is the potential's less what the bare slabs gain in DFT. Band edges are those of the unstrained bulk crystals in HSE06, plus any spin–orbit shift from r²SCAN in VASP, lined up by the atoms' potentials in each slab's middle, and followed to the interface along any field there.", "check_against_measurements": {"summary": "The barriers were compared with published measurements on 249 pairs, whatever face was measured and with a pair's two barriers related by its measured gap, and were 0.45 eV off for electrons and 0.53 for holes (root mean square), with the largest misses on wide gaps. Their differences between two substrates under one metal beat predicting none, though for electrons only narrowly without the gaps of over 5 eV, but those between two metals on one substrate didn't: they were 0.44 eV off against 0.38, though 70% of those measured at 0.2 eV or more had the right sign. The works were compared with those of 62 pairs, mostly from liquid drops on ceramics or glass and then raised by 28% (the median by which the solid metals' calculated surface energies exceed their liquids' measured surface tensions), and were 0.76 J/m² too high on average, most of all on nitrides, SiC and diamond, and their differences were worse than predicting none (1.04 against 0.54 J/m²). The dipole is unchecked. Where two metals' barriers were calculated to differ by 0.65 eV or more, the measured difference was typically a third of that, so a ranking of metals is the calculation's, and may not hold in real contacts. The 25 electron barriers that were calculated at 0.6 eV or less, with 1.5 eV or more for holes, were 0.5 eV too low on average. About a fifth of the library was added after this comparison: most of its magnets, ordered alloys and semimetals, every crystal of over 24 atoms, and those with Pr, Nd or a noble gas. Eleven electron barriers with those metals, seven of them Cr's, were then 0.77 eV off, or 0.43 without Cr on BN, which was 2.2 eV too low. Three more were stopped unfinished.", "properties": {"electron barrier": {"bar": "missed, with an error in a change of substrate of 0.63 eV, against a bar of 0.40 and 1.31 for predicting no change", "least_change_taken_as_resolved": "0.65 eV"}, "hole barrier": {"bar": "missed, with an error in a change of substrate of 0.80 eV, against a bar of 0.40 and 1.71 for predicting no change", "least_change_taken_as_resolved": "0.8 eV"}}, "failed": {"a barrier's change between two metals on one substrate": "an error of 0.44 eV, against a bar of 0.40 and 0.38 for predicting no change", "work of separation": "an error in a change of 1.04 J/m², against a bar of 0.45 and 0.54 for predicting no change"}}, "known_limit": "Against measurements of liquid metals on crystals with a gap, this method's works of separation did worse than predicting no change. They are those of ideal, clean faces, and can be many times the measured ones, above all on diamond, SiC and nitrides. Our DFT code often warns that a k-mesh, which is shifted off Γ, lacks the crystal's symmetry. For 107 bulk crystals with that warning, the HSE06 gaps were within 0.1 eV of VASP's. Its effect on the slabs is untested.", "warnings": ["Nothing tests how far the two crystals would react in time, or whether this interface could be grown. Other faces, endings or oxygen contents can give very different values."], "caution": "Some of these results are doubtful; see the notes after them.", "substrate": {"formula": "K2SiF6", "space_group": "Fm-3m", "lattice_lengths_A": [7.905, 7.905, 7.905], "face": "(111)", "cells_in_the_ending": 1, "outer_planes_before_relaxing": "KF₃, Si at 1.1 Å, KF₃ at 2.2 Å", "on_the_relaxed_bare_face": "each element's outermost atom lies at a depth of 0.0 Å for K, 0.1 Å for F and 1.1 Å for Si", "hse06_gap_eV": 10.2, "r2scan_rvv10_gap_without_spin_orbit_coupling_eV": 8.76, "spin_orbit_coupling_included": false, "bare_ionisation_energy_eV": 9.52, "bare_electron_affinity_eV": -0.68}, "film": {"formula": "AuSn", "space_group": "P6_3/mmc", "lattice_lengths_A": [4.334, 4.334, 5.586], "face": "(0001)", "cells_in_the_ending": 1, "outer_planes_before_relaxing": "Au, Sn at 1.4 Å, Au at 2.8 Å", "on_the_relaxed_bare_face": "each element's outermost atom lies at a depth of 0.0 Å for Sn and 0.4 Å for Au", "note": "The lattice lengths are the unstrained crystal's, and the bare levels the strained film's.", "bare_work_function_eV": 4.49}, "fit": "7 cells of AuSn(0001) on 4 of K₂SiF₆(111), with [41-50] along [10-1], in 108.2 Å² and 214 atoms; the film is strained by −2.5% and −2.5% in the plane and +3.1% along its normal", "values": {"electron_barrier_eV": 4.37, "hole_barrier_eV": 5.83, "work_of_separation_J_per_m2": 0.36, "shortest_distance_across_A": 3.08, "interface_dipole_eV": 0.8}, "standard_errors": {"work_of_separation_J_per_m2": 0.09, "electron_barrier_eV": 0.14, "hole_barrier_eV": 0.14, "interface_dipole_eV": 0.17, "shortest_distance_across_A": 0.14}, "definitions": {"electron_barrier_eV": "The substrate's conduction edge less the Fermi level.", "hole_barrier_eV": "The Fermi level less the substrate's valence edge.", "work_of_separation_J_per_m2": "The energy to part the interface into two relaxed slabs, with the film still strained.", "shortest_distance_across_A": "The shortest distance between an atom of the substrate and one of the film.", "interface_dipole_eV": "How far joining raises the film's levels against the substrate's, from where a common vacuum level puts them.", "standard_errors": "Rough allowances for tied endings, a field in a slab, charge in r²SCAN's bands or a semimetal's gap on the k-mesh. They aren't statistical, and leave out the method's own error."}, "search": ["the learned potential PET-MAD, with D3's dispersion, relaxed 32 placings of 2 pairs of endings, and has a work of separation of 0.23 J/m² for this one", "K₂SiF₆ ends, before relaxing and in one cell of its face, in KF₃, Si at 1.1 Å, KF₃ at 2.2 Å", "AuSn ends, before relaxing and in one cell of its face, in Au, Sn at 1.4 Å, Au at 2.8 Å"], "other_endings": ["in the same DFT with AuSn ending in Sn, Au at 1.4 Å, Sn at 2.8 Å, which ranks 0.26 J/m² behind: electron barrier 4.65 eV, hole barrier 5.55 eV, dipole +0.45 eV and work of separation 0.19 J/m², with a bare work function of 4.42 eV for AuSn and Sn–F nearest across (its joined cell's furthest atom, of Sn, moved 0.20 Å)", "another pair of endings ties with the first, in this ranking or in the potential's alone, so its values could have come first"], "bonding": "shortest distance across 3.08 Å (Au–F, the film's atom first); contacts within 1.17 times their covalent radii and 0.7 Å of both atoms' shortest: Au–K 1.8 per nm² at 3.64–3.82 Å, Sn–K 3.7 per nm² at 3.70–3.96 Å", "structure": {"cell_A": [[11.179, 0.0, 0.0], [-5.589, 9.681, 0.0], [0.0, 0.0, 44.8]], "symbols": "K F F F Si F F F K K F F F Si F F F K K F F F Si F F F K K F F F Si F F F K K F F F Si F F F K K F F F Si F F F K K F F F Si F F F K K F F F Si F F F K K F F F Si F F F K K F F F Si F F F K K F F F Si F F F K K F F F Si F F F K K F F F Si F F F K K F F F Si F F F K K F F F Si F F F K K F F F Si F F F K Sn Au Sn Au Sn Au Sn Au Sn Au Sn Au Sn Au Sn Au Sn Au Sn Au Sn Au Sn Au Sn Au Sn Au Sn Au Sn Au Sn Au Sn Au Sn Au Sn Au Sn Au Sn Au Sn Au Sn Au Sn Au Sn Au Sn Au Sn Au Sn Au Sn Au Sn Au Sn Au Sn Au Sn Au Sn Au", "substrate_atoms": 144, "positions_from_the_learned_potential_A": [[-0.0, 3.22, 6.64], [4.38, 0.69, 6.75], [2.79, 3.44, 6.75], [1.2, 0.69, 6.75], [2.79, 4.84, 7.7], [-1.6, 4.15, 8.7], [-0.0, 1.38, 8.7], [1.59, 4.15, 8.7], [2.79, 1.61, 8.91], [2.79, 4.84, 11.2], [1.59, 2.31, 11.37], [2.79, 0.23, 11.37], [4.0, 2.31, 11.37], [2.79, 1.61, 12.35], [4.0, 0.92, 13.33], [2.79, 3.0, 13.33], [1.59, 0.92, 13.33], [-0.0, 3.23, 13.49], [2.79, 1.61, 15.77], [-1.2, 3.92, 15.93], [-0.0, 1.84, 15.93], [1.2, 3.92, 15.93], [-0.0, 3.23, 16.91], [1.2, 2.53, 17.89], [-0.0, 4.61, 17.89], [-1.2, 2.53, 17.89], [2.79, 4.84, 18.05], [0.02, 3.21, 20.33], [4.41, 0.68, 20.59], [2.79, 3.4, 20.58], [1.21, 0.68, 20.59], [-5.57, 9.68, 21.58], [-1.53, 4.15, 22.52], [0.02, 1.37, 22.56], [1.62, 4.12, 22.54], [2.84, 1.56, 22.66], [-2.8, 8.06, 6.64], [1.58, 5.53, 6.75], [-0.01, 8.28, 6.75], [-1.59, 5.53, 6.75], [-0.0, 9.68, 7.7], [-4.4, 8.99, 8.7], [-2.8, 6.22, 8.7], [-1.2, 8.99, 8.7], [-0.0, 6.45, 8.91], [-0.0, 9.68, 11.2], [-1.2, 7.15, 11.37], [0.0, 5.07, 11.37], [1.2, 7.15, 11.37], [-0.0, 6.45, 12.35], [1.2, 5.76, 13.33], [-0.0, 7.84, 13.33], [-1.2, 5.76, 13.33], [-2.79, 8.07, 13.49], [-0.0, 6.45, 15.77], [-4.0, 8.76, 15.93], [-2.79, 6.68, 15.93], [-1.59, 8.76, 15.93], [-2.79, 8.07, 16.91], [-1.59, 7.37, 17.89], [-2.79, 9.45, 17.89], [-4.0, 7.37, 17.89], [-0.0, 9.68, 18.05], [-2.75, 8.09, 20.34], [1.6, 5.47, 20.56], [0.04, 8.3, 20.57], [-1.53, 5.57, 20.6], [-2.73, 4.86, 21.56], [-4.38, 8.95, 22.54], [-2.73, 6.25, 22.56], [-1.15, 8.98, 22.55], [0.07, 6.49, 22.68], [5.59, 3.22, 6.64], [9.97, 0.69, 6.75], [8.38, 3.44, 6.75], [6.79, 0.69, 6.75], [8.38, 4.84, 7.7], [3.99, 4.15, 8.7], [5.59, 1.38, 8.7], [7.18, 4.15, 8.7], [8.38, 1.61, 8.91], [-2.79, 4.84, 11.2], [7.18, 2.31, 11.37], [8.38, 0.23, 11.37], [9.59, 2.31, 11.37], [8.38, 1.61, 12.35], [9.59, 0.92, 13.33], [8.38, 3.0, 13.33], [7.18, 0.92, 13.33], [5.59, 3.23, 13.49], [8.38, 1.61, 15.77], [4.39, 3.92, 15.93], [5.59, 1.84, 15.93], [6.79, 3.92, 15.93], [5.59, 3.23, 16.91], [6.79, 2.53, 17.89], [5.59, 4.61, 17.89], [4.39, 2.53, 17.89], [-2.79, 4.84, 18.05], [5.62, 3.21, 20.33], [10.0, 0.69, 20.61], [8.44, 3.5, 20.55], [6.81, 0.7, 20.56], [0.04, 9.68, 21.57], [4.02, 4.14, 22.5], [5.63, 1.39, 22.53], [7.24, 4.17, 22.51], [8.4, 1.67, 22.57], [2.79, 8.06, 6.64], [7.17, 5.53, 6.75], [5.58, 8.28, 6.75], [4.0, 5.53, 6.75], [5.59, 9.68, 7.7], [1.19, 8.99, 8.7], [2.79, 6.22, 8.7], [4.39, 8.99, 8.7], [5.59, 6.45, 8.91], [5.59, 9.68, 11.2], [4.39, 7.15, 11.37], [5.59, 5.07, 11.37], [6.79, 7.15, 11.37], [5.59, 6.45, 12.35], [6.79, 5.76, 13.33], [5.59, 7.84, 13.33], [4.39, 5.76, 13.33], [2.79, 8.07, 13.49], [5.59, 6.45, 15.77], [1.59, 8.76, 15.93], [2.79, 6.68, 15.93], [4.0, 8.76, 15.93], [2.79, 8.07, 16.91], [4.0, 7.37, 17.89], [2.79, 9.45, 17.89], [1.59, 7.37, 17.89], [5.59, 9.68, 18.05], [2.8, 8.06, 20.32], [7.26, 5.57, 20.57], [5.58, 8.3, 20.59], [3.98, 5.48, 20.51], [2.81, 4.8, 21.53], [1.27, 8.99, 22.51], [2.82, 6.22, 22.46], [4.39, 8.98, 22.56], [5.61, 6.4, 22.45], [8.11, 1.2, 38.16], [-1.47, 3.04, 36.83], [10.51, 0.73, 35.35], [-1.47, 3.04, 33.88], [8.11, 1.19, 32.44], [-1.47, 3.04, 31.0], [10.55, 0.63, 29.61], [-1.57, 2.77, 28.16], [7.72, 2.53, 26.09], [-1.26, 4.21, 25.71], [-1.47, 9.49, 38.16], [5.72, 1.66, 36.83], [0.93, 9.03, 35.35], [5.71, 1.65, 33.88], [-1.47, 9.49, 32.44], [5.71, 1.66, 31.0], [0.91, 8.91, 29.64], [6.08, 1.54, 28.2], [2.63, 0.85, 26.84], [4.96, 1.72, 25.64], [1.73, 6.73, 38.16], [3.32, 8.57, 36.83], [4.12, 6.27, 35.35], [3.32, 8.57, 33.88], [1.72, 6.73, 32.44], [3.32, 8.57, 31.0], [4.2, 6.23, 29.58], [3.28, 8.46, 28.11], [1.22, 7.07, 26.87], [1.62, 9.56, 25.61], [5.72, 8.11, 38.16], [1.73, 0.27, 36.83], [-3.07, 7.65, 35.35], [1.72, 0.27, 33.88], [5.71, 8.11, 32.44], [1.72, 0.27, 31.0], [-3.23, 7.73, 29.59], [-5.04, 8.78, 27.62], [4.24, 8.99, 25.36], [0.07, 1.63, 26.11], [-2.27, 5.34, 38.16], [-0.67, 7.19, 36.83], [0.13, 4.88, 35.35], [-0.67, 7.19, 33.88], [-2.27, 5.34, 32.44], [-0.67, 7.19, 31.0], [0.13, 4.8, 29.55], [-1.28, 6.62, 28.04], [-2.66, 6.51, 25.55], [-1.04, 8.68, 26.0], [0.93, 2.58, 38.16], [2.52, 4.42, 36.83], [3.32, 2.12, 35.35], [2.52, 4.42, 33.88], [0.92, 2.58, 32.44], [2.52, 4.42, 31.0], [3.33, 2.03, 29.56], [2.53, 4.4, 28.14], [1.47, 3.98, 25.61], [3.18, 6.15, 25.22], [4.92, 3.96, 38.16], [6.52, 5.81, 36.83], [7.31, 3.5, 35.35], [6.51, 5.8, 33.88], [4.92, 3.96, 32.44], [6.51, 5.8, 31.0], [7.34, 3.52, 29.65], [6.97, 5.63, 27.96], [4.84, 4.28, 26.59], [5.82, 6.76, 25.66]], "relaxed_positions_A": [[-0.0, 3.22, 6.64], [4.38, 0.69, 6.75], [2.79, 3.44, 6.75], [1.2, 0.69, 6.75], [2.79, 4.84, 7.7], [-1.6, 4.15, 8.7], [-0.0, 1.38, 8.7], [1.59, 4.15, 8.7], [2.79, 1.61, 8.91], [2.79, 4.84, 11.2], [1.59, 2.31, 11.37], [2.79, 0.23, 11.37], [4.0, 2.31, 11.37], [2.79, 1.61, 12.35], [4.0, 0.92, 13.33], [2.79, 3.0, 13.33], [1.59, 0.92, 13.33], [0.0, 3.23, 13.49], [2.79, 1.61, 15.77], [-1.2, 3.92, 15.93], [0.0, 1.84, 15.93], [1.2, 3.92, 15.93], [0.0, 3.23, 16.91], [1.2, 2.53, 17.89], [0.0, 4.61, 17.89], [-1.2, 2.53, 17.89], [2.79, 4.84, 18.05], [0.0, 3.22, 20.34], [4.4, 0.67, 20.55], [2.8, 3.44, 20.52], [1.2, 0.65, 20.53], [-5.59, 9.67, 21.53], [-1.59, 4.13, 22.49], [-0.01, 1.41, 22.45], [1.6, 4.15, 22.47], [2.8, 1.62, 22.57], [-2.8, 8.06, 6.64], [1.58, 5.53, 6.75], [-0.01, 8.28, 6.75], [-1.59, 5.53, 6.75], [-0.0, 9.68, 7.7], [-4.4, 8.99, 8.7], [-2.8, 6.22, 8.7], [-1.2, 8.99, 8.7], [-0.0, 6.45, 8.91], [0.0, 9.68, 11.2], [-1.2, 7.15, 11.37], [0.0, 5.07, 11.37], [1.2, 7.15, 11.37], [0.0, 6.45, 12.35], [1.2, 5.76, 13.33], [0.0, 7.84, 13.33], [-1.2, 5.76, 13.33], [-2.79, 8.07, 13.49], [0.0, 6.45, 15.77], [-4.0, 8.76, 15.93], [-2.79, 6.68, 15.93], [-1.59, 8.76, 15.93], [-2.79, 8.07, 16.91], [-1.59, 7.37, 17.89], [-2.79, 9.45, 17.89], [-4.0, 7.37, 17.89], [0.0, 9.68, 18.05], [-2.79, 8.05, 20.35], [1.6, 5.51, 20.5], [0.01, 8.28, 20.56], [-1.61, 5.52, 20.54], [-2.8, 4.83, 21.54], [-4.39, 9.0, 22.52], [-2.79, 6.23, 22.49], [-1.2, 8.96, 22.5], [0.0, 6.41, 22.58], [5.59, 3.22, 6.64], [9.97, 0.69, 6.75], [8.38, 3.44, 6.75], [6.79, 0.69, 6.75], [8.38, 4.84, 7.7], [3.99, 4.15, 8.7], [5.59, 1.38, 8.7], [7.18, 4.15, 8.7], [8.38, 1.61, 8.91], [-2.79, 4.84, 11.2], [7.18, 2.31, 11.37], [8.38, 0.23, 11.37], [9.59, 2.31, 11.37], [8.38, 1.61, 12.35], [9.59, 0.92, 13.33], [8.38, 3.0, 13.33], [7.18, 0.92, 13.33], [5.59, 3.23, 13.49], [8.38, 1.61, 15.77], [4.39, 3.92, 15.93], [5.59, 1.84, 15.93], [6.79, 3.92, 15.93], [5.59, 3.23, 16.91], [6.79, 2.53, 17.89], [5.59, 4.61, 17.89], [4.39, 2.53, 17.89], [-2.79, 4.84, 18.05], [5.59, 3.21, 20.35], [9.98, 0.65, 20.52], [8.37, 3.44, 20.55], [6.79, 0.67, 20.56], [0.0, 9.66, 21.56], [4.01, 4.15, 22.47], [5.59, 1.38, 22.5], [7.18, 4.14, 22.51], [8.39, 1.6, 22.58], [2.79, 8.06, 6.64], [7.17, 5.53, 6.75], [5.58, 8.28, 6.75], [4.0, 5.53, 6.75], [5.59, 9.68, 7.7], [1.19, 8.99, 8.7], [2.79, 6.22, 8.7], [4.39, 8.99, 8.7], [5.59, 6.45, 8.91], [5.59, 9.68, 11.2], [4.39, 7.15, 11.37], [5.59, 5.07, 11.37], [6.79, 7.15, 11.37], [5.59, 6.45, 12.35], [6.79, 5.76, 13.33], [5.59, 7.84, 13.33], [4.39, 5.76, 13.33], [2.79, 8.07, 13.49], [5.59, 6.45, 15.77], [1.59, 8.76, 15.93], [2.79, 6.68, 15.93], [4.0, 8.76, 15.93], [2.79, 8.07, 16.91], [4.0, 7.37, 17.89], [2.79, 9.45, 17.89], [1.59, 7.37, 17.89], [5.59, 9.68, 18.05], [2.79, 8.06, 20.34], [7.18, 5.52, 20.56], [5.59, 8.26, 20.58], [4.0, 5.51, 20.5], [2.8, 4.83, 21.5], [1.21, 8.97, 22.52], [2.8, 6.25, 22.43], [4.38, 9.0, 22.51], [5.57, 6.43, 22.63], [8.24, 0.52, 37.96], [-1.35, 2.37, 36.64], [10.63, 0.06, 35.15], [-1.35, 2.36, 33.68], [8.23, 0.52, 32.24], [-1.35, 2.36, 30.8], [10.61, 0.06, 29.36], [-1.37, 2.4, 28.03], [7.36, 3.07, 25.87], [-1.77, 4.68, 26.37], [-1.34, 8.82, 37.96], [5.84, 0.98, 36.64], [1.05, 8.36, 35.15], [5.84, 0.98, 33.68], [-1.35, 8.82, 32.24], [5.84, 0.98, 30.8], [1.03, 8.34, 29.39], [5.78, 0.99, 28.03], [2.3, 1.62, 26.24], [4.91, 1.92, 25.53], [1.85, 6.05, 37.96], [3.45, 7.9, 36.64], [4.24, 5.59, 35.15], [3.44, 7.9, 33.68], [1.84, 6.05, 32.24], [3.44, 7.9, 30.8], [4.28, 5.61, 29.3], [3.38, 7.95, 27.96], [0.92, 8.37, 25.77], [2.59, 10.3, 26.67], [5.84, 7.44, 37.96], [1.85, -0.4, 36.64], [-2.94, 6.98, 35.15], [1.84, -0.4, 33.68], [5.84, 7.44, 32.24], [1.84, -0.4, 30.8], [-2.95, 6.97, 29.38], [-3.99, 9.11, 27.83], [4.94, 9.52, 25.56], [-0.14, 2.49, 25.54], [-2.14, 4.67, 37.96], [-0.55, 6.52, 36.64], [0.25, 4.21, 35.15], [-0.55, 6.51, 33.68], [-2.15, 4.67, 32.24], [-0.55, 6.51, 30.8], [0.22, 4.29, 29.32], [-0.54, 6.74, 27.82], [-2.97, 6.97, 25.62], [-1.56, 9.08, 26.44], [1.05, 1.91, 37.96], [2.65, 3.75, 36.64], [3.44, 1.44, 35.15], [2.64, 3.75, 33.68], [1.05, 1.9, 32.24], [2.64, 3.75, 30.8], [3.35, 1.39, 29.34], [2.64, 3.75, 28.0], [0.96, 4.93, 26.14], [2.96, 6.63, 25.48], [5.04, 3.29, 37.96], [6.64, 5.13, 36.64], [7.44, 2.83, 35.15], [6.64, 5.13, 33.68], [5.04, 3.29, 32.24], [6.64, 5.13, 30.8], [7.39, 2.83, 29.37], [6.78, 5.06, 27.86], [4.53, 4.52, 26.14], [5.64, 7.12, 26.39]], "largest_force_eV_per_A": 0.046}, "notes_on_the_results": {"warnings": ["The joined cell has rearranged, moving an atom of Au in AuSn by 3.5 Å, and another search could end elsewhere.", "Alone, the slab of AuSn has rearranged, moving an atom of Au by 2.7 Å. Its bare levels are that slab's, and the work is measured against it."]}, "run_times": ["structure search with the learned potential PET-MAD and D3 (214 atoms): 667 s on 16 vCPUs (AMD EPYC).", "r²SCAN+rVV10 potentials and edges of a bulk crystal in our DFT code (9 atoms): 5 s on 16 vCPUs (AMD EPYC).", "HSE06 band edges of a bulk crystal in our DFT code (9 atoms): 10 s on 16 vCPUs (AMD EPYC).", "r²SCAN+rVV10 relaxation of a slab in our DFT code, 5 runs (70 to 214 atoms): 158 to 2,132 s each on 16 vCPUs (AMD EPYC).", "r²SCAN+rVV10 single point of a slab in our DFT code, 2 runs (214 atoms): 401 to 556 s each on 60 vCPUs (AMD EPYC).", "r²SCAN+rVV10 single point of a slab in our DFT code, 3 runs (70 to 144 atoms): 129 to 163 s each on 16 vCPUs (AMD EPYC)."]}